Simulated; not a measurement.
{"series": "added X (8.1 per nm², or 4/3 for each (1×1) cell of the unreconstructed face), on bare GaN(10-10)", "what_changes": "the halogen X", "about": "These values are gathered from the members' own records, and the series may have further members that aren't given here. A pair of members is compared in the methods that have both. The methods disagree on it if two put it in opposite orders, each by more than any stated margin, and it's otherwise too close to tell if one is within that margin. Signs are counted likewise. A percentage is null where the mean size is within the margin. Agreement between methods doesn't show that they're right.", "quantities": [{"quantity": "the mean energy of 1/2 X₂(g) → X(surface), in eV", "methods_and_checks": ["r²SCAN+rVV10, on the lowest structures that a search on learned potentials and DFT's relaxations found. A mean or a change counts from the starting surface. RPBE, rev-vdW-DF2 and HSE06 are single points on the r²SCAN+rVV10 structures and lattice, and of those only rev-vdW-DF2 has dispersion. The cell keeps the untreated lattice, so a modified layer can be strained. Energies have no zero-point, thermal or spin–orbit terms, and none is a barrier. These values haven't been checked against measurements."], "members": [{"member": "F", "note": "Back bonds broken in the cell: 11. Added atoms that lie beneath a neighbour: 0. Atoms other than H, N, O, S and halogens that lie over 1.2 Å from the starting places that they best match: 1 Ga (up to 3.2 Å; 1 lifted by over 1.5 Å, and at most 1.8). New bonds among the surface's own atoms: 2 N–N and 1 Ga–N. Formed, and still on the surface: 1 N₃.", "r²SCAN+rVV10": -3.59, "RPBE": -3.21, "rev-vdW-DF2": -3.36, "HSE06": -3.44}, {"member": "Cl", "note": "Back bonds broken in the cell: 7. Added atoms that lie beneath a neighbour: 0. Atoms other than H, N, O, S and halogens that lie over 1.2 Å from the starting places that they best match: 2 Ga (up to 1.3 Å). New bonds among the surface's own atoms: 2 N–N and 3 Ga–N. Formed, and still on the surface: 1 N₃.", "r²SCAN+rVV10": -1.74, "RPBE": -1.22, "rev-vdW-DF2": -1.54, "HSE06": -1.48}], "agreement": {"margin": 0.03, "all methods": {"on_each_member's_sign": {"agree": 2, "disagree": 0}, "on_each_pair's_order": {"agree": 1, "disagree": 0}}, "RPBE against r²SCAN+rVV10": {"on_each_member's_sign": {"agree": 2, "disagree": 0}, "on_each_pair's_order": {"agree": 1, "disagree": 0}, "mean_difference": 0.45, "mean_absolute_difference_as_percent_of_the_mean_size": 16.9, "mean_absolute_difference_in_changes_between_members_as_percent_of_their_mean_size": 7.6}, "rev-vdW-DF2 against r²SCAN+rVV10": {"on_each_member's_sign": {"agree": 2, "disagree": 0}, "on_each_pair's_order": {"agree": 1, "disagree": 0}, "mean_difference": 0.215, "mean_absolute_difference_as_percent_of_the_mean_size": 8.1, "mean_absolute_difference_in_changes_between_members_as_percent_of_their_mean_size": 1.6}, "HSE06 against r²SCAN+rVV10": {"on_each_member's_sign": {"agree": 2, "disagree": 0}, "on_each_pair's_order": {"agree": 1, "disagree": 0}, "mean_difference": 0.205, "mean_absolute_difference_as_percent_of_the_mean_size": 7.7, "mean_absolute_difference_in_changes_between_members_as_percent_of_their_mean_size": 5.9}}}, {"quantity": "the rise of the vacuum level over the slab's inside, in eV", "methods_and_checks": ["r²SCAN+rVV10, on the lowest structures that a search on learned potentials and DFT's relaxations found. A mean or a change counts from the starting surface. RPBE, rev-vdW-DF2 and HSE06 are single points on the r²SCAN+rVV10 structures and lattice, and of those only rev-vdW-DF2 has dispersion. The cell keeps the untreated lattice, so a modified layer can be strained. Energies have no zero-point, thermal or spin–orbit terms, and none is a barrier. These values haven't been checked against measurements. A rebuilt layer's shift of levels depends on the structure that its search ended in, which all the methods share. In 76 such layers a second search moved it by a mean 22% (0.24 eV) in r²SCAN+rVV10, and by up to 2 eV, with a change of sign. It moved 78 plain overlayers' shifts by a mean 4%, and seven of those by 0.05 to 0.5 eV."], "members": [{"member": "F", "r²SCAN+rVV10": 1.76, "RPBE": 1.74, "rev-vdW-DF2": 1.67, "HSE06": 1.96}, {"member": "Cl", "r²SCAN+rVV10": 2.39, "RPBE": 2.39, "rev-vdW-DF2": 2.2, "HSE06": 2.57}], "agreement": {"margin": 0.03, "all methods": {"on_each_member's_sign": {"agree": 2, "disagree": 0}, "on_each_pair's_order": {"agree": 1, "disagree": 0}}, "RPBE against r²SCAN+rVV10": {"on_each_member's_sign": {"agree": 2, "disagree": 0}, "on_each_pair's_order": {"agree": 1, "disagree": 0}, "mean_difference": -0.01, "mean_absolute_difference_as_percent_of_the_mean_size": 0.5, "mean_absolute_difference_in_changes_between_members_as_percent_of_their_mean_size": 3.2}, "rev-vdW-DF2 against r²SCAN+rVV10": {"on_each_member's_sign": {"agree": 2, "disagree": 0}, "on_each_pair's_order": {"agree": 1, "disagree": 0}, "mean_difference": -0.14, "mean_absolute_difference_as_percent_of_the_mean_size": 6.7, "mean_absolute_difference_in_changes_between_members_as_percent_of_their_mean_size": 15.9}, "HSE06 against r²SCAN+rVV10": {"on_each_member's_sign": {"agree": 2, "disagree": 0}, "on_each_pair's_order": {"agree": 1, "disagree": 0}, "mean_difference": 0.19, "mean_absolute_difference_as_percent_of_the_mean_size": 9.2, "mean_absolute_difference_in_changes_between_members_as_percent_of_their_mean_size": 3.2}}}, {"quantity": "the energy to take off GaX₃(g), in eV", "methods_and_checks": ["r²SCAN+rVV10. Each value is one local removal from the lowest structure that a search found, with ligands from within 5 Å. What stays behind was only relaxed, so a value is an upper bound, and can jump by several eV between members with the atom that was within reach and how well its hole heals. All the methods share those structures, so their agreement doesn't make such a jump a trend in etching. None has been checked against a measurement. RPBE, rev-vdW-DF2 and HSE06 are single points on the r²SCAN+rVV10 structures and lattice, and of those only rev-vdW-DF2 has dispersion. The cell keeps the untreated lattice, so a modified layer can be strained. Energies have no zero-point, thermal or spin–orbit terms, and none is a barrier."], "members": [{"member": "F", "note": "Bonds cut: 3 Ga–N and 4 Ga–F. It had 1 of its 3 ligands, and took 2 from other atoms.", "r²SCAN+rVV10": 5.57, "RPBE": 3.63, "rev-vdW-DF2": 4.79, "HSE06": 4.7}, {"member": "Cl", "note": "Bonds cut: 3 Ga–N and 2 Ga–Cl. It had 1 of its 3 ligands, and took 2 from other atoms.", "r²SCAN+rVV10": 3.01, "RPBE": 0.81, "rev-vdW-DF2": 2.54, "HSE06": 2.03}], "agreement": {"margin": 0.03, "all methods": {"on_each_member's_sign": {"agree": 2, "disagree": 0}, "on_each_pair's_order": {"agree": 1, "disagree": 0}}, "RPBE against r²SCAN+rVV10": {"on_each_member's_sign": {"agree": 2, "disagree": 0}, "on_each_pair's_order": {"agree": 1, "disagree": 0}, "mean_difference": -2.07, "mean_absolute_difference_as_percent_of_the_mean_size": 48.3, "mean_absolute_difference_in_changes_between_members_as_percent_of_their_mean_size": 10.2}, "rev-vdW-DF2 against r²SCAN+rVV10": {"on_each_member's_sign": {"agree": 2, "disagree": 0}, "on_each_pair's_order": {"agree": 1, "disagree": 0}, "mean_difference": -0.625, "mean_absolute_difference_as_percent_of_the_mean_size": 14.6, "mean_absolute_difference_in_changes_between_members_as_percent_of_their_mean_size": 12.1}, "HSE06 against r²SCAN+rVV10": {"on_each_member's_sign": {"agree": 2, "disagree": 0}, "on_each_pair's_order": {"agree": 1, "disagree": 0}, "mean_difference": -0.925, "mean_absolute_difference_as_percent_of_the_mean_size": 21.6, "mean_absolute_difference_in_changes_between_members_as_percent_of_their_mean_size": 4.3}}}]}